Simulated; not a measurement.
{"formula": "Ba2BeO3", "space_group": "Cmce", "property": "effective masses", "method": {"name": "r²SCAN without spin–orbit coupling or phonons, as the bare bands' conductivity masses, averaged over each edge's carriers at 300 K", "program": "The DFT code and BoltzTraP2 26.3.1", "known_error": "In our tests against HSE06 with spin–orbit coupling, r²SCAN's mean masses were 8% off for the electrons of 12 semiconductors and 13% off for the holes of nine, which were mostly too light."}, "notes": ["A carrier's mass is the harmonic mean over directions.", "The distance to the next band is the least at one k-point, among the states within 0.1 eV of the edge.", "Coordinates of k are in the reciprocal axes of the conventional cell.", "The remaining notes are on the crystal's structure and ground state.", "The gap in r²SCAN is typically 20 to 30% too narrow, by our tests."], "caution": "Some of these results are doubtful; see the notes after them.", "values": {"electron_mass_mₑ": 0.8, "electron_masses_by_direction_mₑ": {"along c": 0.66, "along a": 0.78, "along b": 1.0}, "electron_density_of_states_mass_mₑ": 1.6, "effective_density_of_conduction_states_at_300_K_per_cm3": 5.1e+19, "conduction_bottom_at": "near k = (0, 0.45, 0)", "distance_to_the_next_conduction_band_eV": 0.0, "hole_mass_mₑ": 2.0, "hole_masses_by_direction_mₑ": {"along a": 0.8, "along c": 6.7, "along b": 11}, "hole_density_of_states_mass_mₑ": 4.3, "effective_density_of_valence_states_at_300_K_per_cm3": 2.2e+20, "valence_top_at": "Γ", "distance_to_the_next_valence_band_eV": 0.0}, "structure": {"cell": {"a": 5.49, "b": 11.23, "c": 12.129}, "sites": [["Ba", "8f", 0, 0.0612, 0.1473], ["Ba", "8f", 0, 0.1463, 0.5808], ["Be", "8f", 0, 0.2395, 0.3292], ["O", "8e", 0.25, 0.2582, 0.25], ["O", "8f", 0, 0.089, 0.3662], ["O", "8f", 0, 0.1674, 0.9381]], "relaxed_in": "r²SCAN", "starting_structure": "a guess, made by putting other elements into another crystal's structure, and relaxing or resizing it with learned potentials"}, "ground_state": {"method": "r²SCAN", "program": "dft", "energy_above_hull_meV_per_atom": 52, "magnetic_order": "none"}, "notes_on_the_results": {"notes": ["HSE06 puts the conduction bottom at zone-boundary point k = (0, 1, 0), so the electrons' masses may differ from these."]}, "run_times": {"this_property": ["r²SCAN single point with band energies, 6 runs (24 atoms, 24 k-points): from 15 s (bands at 40 k-points) to 52 s (bands at 222 k-points) on 16 vCPUs (Intel Xeon), summing to 2.9 min.", "r²SCAN single point with band energies (24 atoms, 24 k-points, bands at 1 k-point): 17 s on 4 vCPUs (Intel Xeon).", "BoltzTraP2, band interpolation and Boltzmann transport (24 atoms, 15 bands, 655 irreducible k-points): 19 s on 4 vCPUs (AMD EPYC).", "Together these used 49 vCPU-minutes."]}}